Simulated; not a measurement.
{"formula": "Y7Co2S2", "space_group": "Imm2", "property": "magnetic ground state among collinear orders", "method": {"name": "r²SCAN", "program": "dft", "known_error": "On metals of V to Ni other than oxides and halides in our tests, it told rightly whether a magnet has a net moment or is an antiferromagnet in 82 of 96, made strong magnets' net moments 14% too large on average, and gave moments to 13 of 22 that have no magnetic order. Its competing phases and elements may have used any of our builds. Put on one zero, their energies agreed within 0.13 meV per atom in nine of ten, but about one magnetic run in fifty ended in another state."}, "notes": ["The moments are spins alone, and a site's is that within a sphere whose radius is about 0.4 of its atom's shortest bond.", "A label such as Y1 counts that element's sites, in the structure's order.", "Plain r²SCAN's moments in the antiferromagnetic metals that we tested were about right where the measured ones are large, but 1 to 2 μB too high where those are about 2 μB or less. Plain r²SCAN also gives moments, small or large, to many metals that have no magnetic order."], "caution": "Some of these results are doubtful; see the notes after them.", "structure": {"cell": {"a": 3.733, "b": 15.201, "c": 9.265}, "sites": [["Y", "2a", 0, 0, 0], ["Y", "4d", 0, 0.1186, 0.3888], ["Y", "4d", 0, 0.3118, 0.5966], ["Y", "4d", 0, 0.3707, 0.2375], ["Co", "4d", 0, 0.2415, 0.8859], ["S", "2a", 0, 0, 0.6333], ["S", "2b", 0, 0.5, 0.7385]], "relaxed_in": "r²SCAN", "starting_structure": "a guess, made by putting other elements into a known structure and scaling its cell"}, "values": {"magnetic_order": "antiferromagnetic", "kind_of_order_is_decided_in_this_method": true, "net_moment_μB_per_formula_unit": 0.0, "site_moments_μB": {"Y1": [0.07, -0.07], "Y2": [0.19, -0.19], "Y3": [0.06, -0.06], "Y4": [0.12, -0.12], "Co": [1.32, -1.32]}, "list_of_orders": [{"order": "parallel spins", "energy_meV_per_magnetic_atom": 0}, {"order": "the ground state's order (spins opposed in none of the Co–Co pairs at 3.70 Å, all at 5.07 Å, all at 7.28 Å and none at 7.31 Å)", "energy_meV_per_magnetic_atom": 1.6}, {"order": "spins opposed in none of the Co–Co pairs at 3.70 Å, half at 5.07 Å, half at 7.28 Å and none at 7.31 Å", "energy_meV_per_magnetic_atom": 2.6}, {"order": "spins opposed in none of the Co–Co pairs at 3.70 Å, all at 5.07 Å, all at 7.28 Å and all at 7.31 Å", "energy_meV_per_magnetic_atom": 3.2}, {"order": "spins opposed in all of the Co–Co pairs at 3.70 Å, half at 5.07 Å, half at 7.28 Å and all at 7.31 Å (1.0 μB on Co)", "energy_meV_per_magnetic_atom": 109}]}, "ground_state": {"method": "r²SCAN", "program": "dft", "energy_above_hull_meV_per_atom": 68}, "notes_on_the_results": {"notes": ["By their coarse meshes of k-points, the list's energies can be several meV off.", "Spins are parallel out to 3.73 Å, and opposed in all of the Co–Co pairs at 5.00 Å. The spins form alternating (001) layers, 4.6 Å apart.", "This is the lowest state found from 11 collinear starts. The list's distances and energies, per Co, are from rougher runs with fewer k-points, on the structure relaxed from parallel spins. With the two compared states relaxed and with the full k-points, this state lies 7.2 meV per Co below parallel spins. The list leaves out further states, from +17.1 up."]}}